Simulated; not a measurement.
{"formula": "Bi(HSO4)3", "space_group": "P6_3", "property": "orbital make-up of the electronic states", "method": {"name": "r²SCAN, with Löwdin's projections of the states", "program": "our DFT code", "known_error": "In our tests on 61 crystals, our DFT code and VASP agreed within 0.05 eV on a centre and 1 point on a share nine times in ten, but another choice of orbitals often changes a share by 10 to 60% of itself, and typically moves a centre by 0.1 eV, or by 0.3 for an early metal's d and 0.7 for a metal's p."}, "notes": ["Our DFT code projects the states on free atoms' orbitals, made orthogonal by Löwdin's method, and our own script averages over energy, so counts and shares are approximate.", "A shell's centre is the mean energy of the middle 80% of its filled states, over all its element's atoms, and its marks are the means around their 10% and 90% points. Its count includes its share of the bonds, so a formally empty shell has one too.", "Energies are from the valence-band top, and states are counted down to −12 eV, or −17 for Bi 6s. A shell may have gaps between its marks, so its centre is a mean and needn't be a level. Weight in a distant band can pull a mark far out, and the centre too.", "The shares of the highest filled and the lowest empty state are means over any states that are degenerate with them. Those within 0.3 eV can differ, since a flatter band nearby can outweigh that state.", "The rest of the states lies in shells that aren't named, such as most elements' outer s, or in no orbital, as between the atoms.", "These states are calculated without spin–orbit coupling, which would split Bi 6p.", "The remaining notes are on the crystal's structure and ground state.", "With spin–orbit coupling a gap in r²SCAN is usually too narrow, so it needn't be nearer the real one than the gap without."], "caution": "Some of these results are doubtful; see the notes after them.", "structure": {"cell": {"a": 9.369, "c": 5.855}, "sites": [["Bi", "2b", "1/3", "2/3", 0.005], ["H", "6c", 0.0893, 0.2577, 0.1782], ["S", "6c", 0.0924, 0.6984, 0.5435], ["O", "6c", -0.0024, 0.2002, 0.0681], ["O", "6c", 0.0282, 0.4759, 0.044], ["O", "6c", 0.1834, 0.7596, 0.3301], ["O", "6c", 0.2063, 0.7469, 0.7386]], "relaxed_in": "r²SCAN", "starting_structure": "a guess, made by putting other elements into another crystal's structure, and relaxing or resizing it with learned potentials"}, "values": {"filled_shells": {"Bi 6s": {"electrons_per_atom": 1.9, "centre_eV": -7.94, "lower_mark_eV": -11.2, "upper_mark_eV": -1.8}, "Bi 6p": {"electrons_per_atom": 1.1, "centre_eV": -5.59, "lower_mark_eV": -8.9, "upper_mark_eV": -1.8}, "H 1s": {"electrons_per_atom": 0.4, "centre_eV": -8.24, "lower_mark_eV": -10.2, "upper_mark_eV": -3.9}, "S 3p": {"electrons_per_atom": 1.3, "centre_eV": -6.3, "lower_mark_eV": -8.8, "upper_mark_eV": -3.4}, "O 2p": {"electrons_per_atom": 4.9, "centre_eV": -3.06, "lower_mark_eV": -7.7, "upper_mark_eV": -0.5}}, "shares_within_0.3_eV_of_the_valence_band_top_percent": {"O 2p": 97, "Bi 6s": 1, "the rest": 1}, "shares_within_0.3_eV_of_the_conduction_band_bottom_percent": {"Bi 6p": 63, "O 2p": 9, "S 3p": 4, "H 1s": 1, "the rest": 23}, "shares_of_the_highest_filled_state_percent": {"O 2p": 99, "the rest": 1}, "shares_of_the_lowest_empty_state_percent": {"Bi 6p": 61, "O 2p": 8, "S 3p": 3, "H 1s": 2, "the rest": 26}}, "ground_state": {"method": "r²SCAN", "program": "our DFT code", "energy_above_hull_meV_per_atom": 0, "magnetic_order": "none"}, "notes_on_the_results": {"notes": ["What a shell has below the lowest energy that is counted, as in the 2s bands of N, O and F, is left out, so its count can be short. That limit may run through a band here, so the marks and centres of H 1s may depend on it.", "The remaining notes are on the crystal's structure and ground state.", "Without spin–orbit coupling, a wide gap in r²SCAN of an oxide of Bi is typically within about 10% of the measured edge of absorption."]}, "run_times": {"this_property": ["Our DFT code, r²SCAN single point with density of states (38 atoms, 45 k-points, 490-point k-mesh for the density of states): 1.8 min on 16 vCPUs (Intel Xeon)."]}}